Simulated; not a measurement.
{"material": "P4/nmm ZrSiSe(001) on P-3m1 HfS₂(0001)", "family": "metals on semiconductors and insulators", "design": {"substrate": "HfS2", "film": "ZrSiSe", "fit": 1}, "method": "One abrupt interface between two stoichiometric slabs in vacuum, at 0 K, with the film strained to the substrate. Indices are on the axes of each space group's standard setting. Each crystal was relaxed beforehand in r²SCAN+rVV10 in VASP. The learned potential PET-MAD ranked its faces and endings, and with D3 chose the arrangement, and but for magnetic metals and some other magnets set the film's thinning and inner displacements and each slab's far face, which DFT holds as they are. r²SCAN+rVV10 in our DFT code (PAW, 480 eV, dipole correction) relaxed up to 6 Å on each side of the interface, and the same atoms of each slab alone, for up to three pairs of endings. The values are those of the pair with the highest work of separation less the cost of its two cuts, which is the potential's less what the bare slabs gain in DFT. Band edges are those of the unstrained bulk crystals in HSE06, plus any spin–orbit shift from r²SCAN in VASP, lined up by the atoms' potentials in each slab's middle, and followed to the interface along any field there.", "check_against_measurements": {"summary": "The barriers were compared with published measurements on 249 pairs, whatever face was measured and with a pair's two barriers related by its measured gap, and were 0.45 eV off for electrons and 0.53 for holes (root mean square), with the largest misses on wide gaps. Their differences between two substrates under one metal beat predicting none, though for electrons only narrowly without the gaps of over 5 eV, but those between two metals on one substrate didn't: they were 0.44 eV off against 0.38, though 70% of those measured at 0.2 eV or more had the right sign. The works were compared with those of 62 pairs, mostly from liquid drops on ceramics or glass and then raised by 28% (the median by which the solid metals' calculated surface energies exceed their liquids' measured surface tensions), and were 0.76 J/m² too high on average, most of all on nitrides, SiC and diamond, and their differences were worse than predicting none (1.04 against 0.54 J/m²). The dipole is unchecked. Where two metals' barriers were calculated to differ by 0.65 eV or more, the measured difference was typically a third of that, so a ranking of metals is the calculation's, and may not hold in real contacts. The 25 electron barriers that were calculated at 0.6 eV or less, with 1.5 eV or more for holes, were 0.5 eV too low on average. About a fifth of the library was added after this comparison: most of its magnets, ordered alloys and semimetals, every crystal of over 24 atoms, and those with Pr, Nd or a noble gas. Eleven electron barriers with those metals, seven of them Cr's, were then 0.77 eV off, or 0.43 without Cr on BN, which was 2.2 eV too low. Three more were stopped unfinished.", "properties": {"electron barrier": {"bar": "missed, with an error in a change of substrate of 0.63 eV, against a bar of 0.40 and 1.31 for predicting no change", "least_change_taken_as_resolved": "0.65 eV"}, "hole barrier": {"bar": "missed, with an error in a change of substrate of 0.80 eV, against a bar of 0.40 and 1.71 for predicting no change", "least_change_taken_as_resolved": "0.8 eV"}}, "failed": {"a barrier's change between two metals on one substrate": "an error of 0.44 eV, against a bar of 0.40 and 0.38 for predicting no change", "work of separation": "an error in a change of 1.04 J/m², against a bar of 0.45 and 0.54 for predicting no change"}}, "known_limit": "Against measurements of liquid metals on crystals with a gap, this method's works of separation did worse than predicting no change. They are those of ideal, clean faces, and can be many times the measured ones, above all on diamond, SiC and nitrides.", "warnings": ["Nothing tests how far the two crystals would react in time, or whether this interface could be grown. Other faces, endings or oxygen contents can give very different values."], "caution": "Some of these results are doubtful; see the notes after them.", "substrate": {"formula": "HfS2", "space_group": "P-3m1", "lattice_lengths_A": [3.63, 3.63, 5.885], "face": "(0001)", "cells_in_the_ending": 1, "outer_planes_before_relaxing": "S, Hf at 1.4 Å, S at 2.9 Å", "on_the_relaxed_bare_face": "each element's outermost atom lies at a depth of 0.0 Å for S and 1.4 Å for Hf", "hse06_gap_eV": 1.85, "r2scan_rvv10_gap_without_spin_orbit_coupling_eV": 1.33, "spin_orbit_coupling_included": true, "bare_ionisation_energy_eV": 6.81, "bare_electron_affinity_eV": 4.96}, "film": {"formula": "ZrSiSe", "space_group": "P4/nmm", "lattice_lengths_A": [3.61, 3.61, 8.538], "face": "(001)", "cells_in_the_ending": 1, "outer_planes_before_relaxing": "Se, Zr at 1.0 Å", "on_the_relaxed_bare_face": "each element's outermost atom lies at a depth of 0.0 Å for Se, 1.1 Å for Zr and 3.2 Å for Si", "note": "The lattice lengths are the unstrained crystal's, and the bare levels the strained film's.", "bare_work_function_eV": 4.94}, "fit": "5 cells of ZrSiSe(001) on 6 of HfS₂(0001), with [100] along [11-20], in 68.5 Å² and 132 atoms; the film is strained by +4.5% and +0.6% in the plane and −2.8% along its normal", "values": {"electron_barrier_eV": 0.3, "hole_barrier_eV": 1.54, "work_of_separation_J_per_m2": 0.28, "shortest_distance_across_A": 3.38, "interface_dipole_eV": -0.32}, "standard_errors": {}, "definitions": {"electron_barrier_eV": "The substrate's conduction edge less the Fermi level.", "hole_barrier_eV": "The Fermi level less the substrate's valence edge.", "work_of_separation_J_per_m2": "The energy to part the interface into two relaxed slabs, with the film still strained.", "shortest_distance_across_A": "The shortest distance between an atom of the substrate and one of the film.", "interface_dipole_eV": "How far joining raises the film's levels against the substrate's, from where a common vacuum level puts them."}, "search": ["the learned potential PET-MAD, with D3's dispersion, relaxed 32 placings, and has a work of separation of 0.31 J/m² for this one", "HfS₂ ends, before relaxing and in one cell of its face, in S, Hf at 1.4 Å, S at 2.9 Å", "ZrSiSe ends, before relaxing and in one cell of its face, in Se, Zr at 1.0 Å"], "other_endings": [], "bonding": "shortest distance across 3.38 Å (Se–S, the film's atom first); contacts within 1.17 times their covalent radii and 0.7 Å of both atoms' shortest: none", "structure": {"cell_A": [[3.63, 0.0, 0.0], [0.0, 18.861, 0.0], [0.0, 0.0, 51.84]], "symbols": "S Hf S S Hf S S Hf S S Hf S S Hf S S Hf S S Hf S S Hf S S Hf S S Hf S S Hf S S Hf S S Hf S S Hf S S Hf S S Hf S S Hf S S Hf S S Hf S S Hf S S Hf S S Hf S S Hf S S Hf S Se Zr Si Si Zr Se Se Zr Si Si Zr Se Se Zr Si Si Zr Se Se Zr Si Si Zr Se Se Zr Si Si Zr Se Se Zr Si Si Zr Se Se Zr Si Si Zr Se Se Zr Si Si Zr Se Se Zr Si Si Zr Se Se Zr Si Si Zr Se", "substrate_atoms": 72, "positions_from_the_learned_potential_A": [[1.81, 1.04, 6.73], [3.62, 18.85, 8.16], [3.63, 2.09, 9.6], [1.81, 1.05, 12.61], [0.0, 0.0, 14.05], [-0.0, 2.1, 15.48], [1.81, 1.05, 18.5], [0.0, 0.0, 19.93], [-0.0, 2.1, 21.37], [1.81, 1.11, 24.41], [3.63, 0.01, 25.8], [3.63, 2.06, 27.33], [3.63, 4.18, 6.73], [1.81, 3.13, 8.16], [1.81, 5.23, 9.6], [3.63, 4.19, 12.61], [1.81, 3.14, 14.05], [1.81, 5.24, 15.48], [3.63, 4.19, 18.5], [1.81, 3.14, 19.93], [1.81, 5.24, 21.37], [3.63, 4.2, 24.48], [1.81, 3.15, 25.91], [1.81, 5.27, 27.33], [1.81, 7.33, 6.73], [3.62, 6.27, 8.16], [3.63, 8.38, 9.6], [1.81, 7.33, 12.61], [-0.0, 6.29, 14.05], [-0.0, 8.38, 15.48], [1.81, 7.33, 18.5], [-0.0, 6.29, 19.93], [-0.0, 8.38, 21.37], [1.81, 7.32, 24.43], [3.63, 6.31, 25.88], [3.63, 8.45, 27.29], [3.63, 10.47, 6.73], [1.81, 9.42, 8.16], [1.81, 11.52, 9.6], [3.63, 10.48, 12.61], [1.81, 9.43, 14.05], [1.81, 11.53, 15.48], [3.63, 10.48, 18.5], [1.81, 9.43, 19.93], [1.81, 11.53, 21.37], [3.63, 10.45, 24.35], [1.81, 9.45, 25.81], [1.82, 11.6, 27.16], [1.81, 13.61, 6.73], [3.62, 12.56, 8.16], [3.63, 14.66, 9.6], [1.81, 13.62, 12.61], [-0.0, 12.57, 14.05], [-0.0, 14.67, 15.48], [1.81, 13.62, 18.5], [-0.0, 12.57, 19.93], [-0.0, 14.67, 21.37], [1.81, 13.64, 24.27], [3.63, 12.6, 25.7], [3.63, 14.68, 27.15], [3.63, 16.76, 6.73], [1.81, 15.7, 8.16], [1.81, 17.81, 9.6], [3.63, 16.77, 12.61], [1.81, 15.72, 14.05], [1.81, 17.81, 15.48], [3.63, 16.77, 18.5], [1.81, 15.72, 19.93], [1.81, 17.81, 21.37], [3.63, 16.82, 24.31], [1.81, 15.73, 25.71], [1.82, 17.78, 27.19], [3.58, 12.92, 45.11], [1.76, 11.03, 44.04], [1.76, 12.92, 41.91], [3.57, 11.03, 41.9], [3.58, 12.91, 39.77], [1.76, 11.03, 38.79], [3.58, 12.91, 36.73], [1.76, 11.03, 35.75], [1.76, 12.91, 33.62], [3.58, 11.03, 33.61], [3.58, 12.92, 31.48], [1.76, 11.02, 30.46], [3.58, 9.14, 45.11], [1.76, 7.26, 44.04], [1.76, 9.14, 41.91], [3.57, 7.25, 41.9], [3.58, 9.14, 39.77], [1.76, 7.26, 38.79], [3.58, 9.14, 36.73], [1.76, 7.26, 35.75], [1.76, 9.14, 33.62], [3.58, 7.26, 33.61], [3.58, 9.13, 31.48], [1.77, 7.25, 30.42], [3.58, 5.37, 45.11], [1.76, 3.48, 44.04], [1.76, 5.37, 41.91], [3.57, 3.48, 41.9], [3.58, 5.37, 39.77], [1.76, 3.48, 38.79], [3.58, 5.37, 36.73], [1.76, 3.48, 35.75], [1.76, 5.37, 33.62], [3.58, 3.49, 33.61], [3.58, 5.37, 31.48], [1.76, 3.49, 30.43], [3.58, 1.6, 45.11], [1.76, 18.57, 44.04], [1.76, 1.6, 41.91], [3.57, 18.57, 41.9], [3.58, 1.6, 39.77], [1.76, 18.57, 38.79], [3.58, 1.6, 36.73], [1.76, 18.57, 35.75], [1.76, 1.6, 33.62], [3.58, 18.58, 33.61], [3.58, 1.61, 31.48], [1.76, 18.59, 30.45], [3.58, 16.69, 45.11], [1.76, 14.8, 44.04], [1.76, 16.69, 41.91], [3.57, 14.8, 41.9], [3.58, 16.69, 39.77], [1.76, 14.8, 38.79], [3.58, 16.69, 36.73], [1.76, 14.8, 35.75], [1.76, 16.69, 33.62], [3.58, 14.8, 33.61], [3.58, 16.68, 31.48], [1.77, 14.8, 30.41]], "relaxed_positions_A": [[1.81, 1.04, 6.73], [3.62, 18.85, 8.16], [3.63, 2.09, 9.6], [1.81, 1.05, 12.61], [0.0, 0.0, 14.05], [0.0, 2.1, 15.48], [1.81, 1.05, 18.5], [0.0, 0.0, 19.93], [0.0, 2.1, 21.37], [1.81, 1.11, 24.38], [3.63, 0.0, 25.78], [3.63, 2.06, 27.31], [3.63, 4.18, 6.73], [1.81, 3.13, 8.16], [1.81, 5.23, 9.6], [3.63, 4.19, 12.61], [1.81, 3.14, 14.05], [1.81, 5.24, 15.48], [3.63, 4.19, 18.5], [1.81, 3.14, 19.93], [1.81, 5.24, 21.37], [3.63, 4.2, 24.45], [1.81, 3.15, 25.89], [1.81, 5.27, 27.31], [1.81, 7.33, 6.73], [3.62, 6.27, 8.16], [3.63, 8.38, 9.6], [1.81, 7.33, 12.61], [0.0, 6.29, 14.05], [0.0, 8.38, 15.48], [1.81, 7.33, 18.5], [0.0, 6.29, 19.93], [0.0, 8.38, 21.37], [1.81, 7.33, 24.41], [3.63, 6.31, 25.87], [3.63, 8.44, 27.27], [3.63, 10.47, 6.73], [1.81, 9.42, 8.16], [1.81, 11.52, 9.6], [3.63, 10.48, 12.61], [1.81, 9.43, 14.05], [1.81, 11.53, 15.48], [3.63, 10.48, 18.5], [1.81, 9.43, 19.93], [1.81, 11.53, 21.37], [3.63, 10.45, 24.32], [1.81, 9.46, 25.79], [1.81, 11.59, 27.14], [1.81, 13.61, 6.73], [3.62, 12.56, 8.16], [3.63, 14.66, 9.6], [1.81, 13.62, 12.61], [0.0, 12.57, 14.05], [0.0, 14.67, 15.48], [1.81, 13.62, 18.5], [0.0, 12.57, 19.93], [0.0, 14.67, 21.37], [1.81, 13.64, 24.25], [3.63, 12.59, 25.69], [3.63, 14.68, 27.14], [3.63, 16.76, 6.73], [1.81, 15.7, 8.16], [1.81, 17.81, 9.6], [3.63, 16.77, 12.61], [1.81, 15.72, 14.05], [1.81, 17.81, 15.48], [3.63, 16.77, 18.5], [1.81, 15.72, 19.93], [1.81, 17.81, 21.37], [3.63, 16.81, 24.29], [1.81, 15.73, 25.7], [1.81, 17.78, 27.18], [3.58, 12.92, 45.15], [1.76, 11.03, 44.08], [1.76, 12.92, 41.95], [3.57, 11.03, 41.94], [3.58, 12.91, 39.81], [1.76, 11.03, 38.83], [3.58, 12.91, 36.77], [1.76, 11.03, 35.79], [1.76, 12.92, 33.65], [3.58, 11.03, 33.64], [3.58, 12.92, 31.52], [1.76, 11.02, 30.48], [3.58, 9.14, 45.15], [1.76, 7.26, 44.08], [1.76, 9.14, 41.95], [3.57, 7.25, 41.94], [3.58, 9.14, 39.81], [1.76, 7.26, 38.83], [3.58, 9.14, 36.77], [1.76, 7.26, 35.79], [1.76, 9.14, 33.65], [3.58, 7.26, 33.64], [3.58, 9.14, 31.52], [1.76, 7.25, 30.45], [3.58, 5.37, 45.15], [1.76, 3.48, 44.08], [1.76, 5.37, 41.95], [3.57, 3.48, 41.94], [3.58, 5.37, 39.81], [1.76, 3.48, 38.83], [3.58, 5.37, 36.77], [1.76, 3.48, 35.79], [1.76, 5.37, 33.65], [3.58, 3.48, 33.64], [3.58, 5.37, 31.52], [1.76, 3.49, 30.46], [3.58, 1.6, 45.15], [1.76, 18.57, 44.08], [1.76, 1.6, 41.95], [3.57, 18.57, 41.94], [3.58, 1.6, 39.81], [1.76, 18.57, 38.83], [3.58, 1.6, 36.77], [1.76, 18.57, 35.79], [1.76, 1.6, 33.65], [3.58, 18.57, 33.64], [3.58, 1.61, 31.52], [1.76, 18.59, 30.47], [3.58, 16.69, 45.15], [1.76, 14.8, 44.08], [1.76, 16.69, 41.95], [3.57, 14.8, 41.94], [3.58, 16.69, 39.81], [1.76, 14.8, 38.83], [3.58, 16.69, 36.77], [1.76, 14.8, 35.79], [1.76, 16.69, 33.65], [3.58, 14.8, 33.64], [3.58, 16.69, 31.52], [1.76, 14.8, 30.44]], "largest_force_eV_per_A": 0.027}, "notes_on_the_results": {"warnings": ["ZrSiSe has few states at its Fermi level, which its faces, strain or doping can therefore move, and it's calculated without spin–orbit coupling."]}, "run_times": ["structure search with the learned potential PET-MAD and D3 (132 atoms): 153 s on 16 vCPUs (AMD EPYC).", "r²SCAN+rVV10 potentials and edges of a bulk crystal in our DFT code (3 atoms): 5 s on 16 vCPUs (AMD EPYC).", "HSE06 band edges of a bulk crystal in our DFT code (3 atoms): 8 s on 16 vCPUs (AMD EPYC).", "r²SCAN+rVV10 relaxation of a slab in our DFT code, 3 runs (60 to 132 atoms): 33 to 589 s each on 16 vCPUs (AMD EPYC).", "r²SCAN+rVV10 single point of a slab in our DFT code (132 atoms): 508 s on 60 vCPUs (Intel Xeon).", "r²SCAN+rVV10 single point of a slab in our DFT code, 2 runs (60 to 72 atoms): 144 to 155 s each on 16 vCPUs (AMD EPYC)."]}